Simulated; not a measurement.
{"formula": "TlPtF6", "space_group": "R-3", "property": "effective masses", "method": {"name": "r²SCAN without spin–orbit coupling or phonons, as the bare bands' conductivity masses, averaged over each edge's carriers at 300 K", "program": "The DFT code and BoltzTraP2 26.3.1"}, "notes": ["A carrier's mass is the harmonic mean over directions.", "The distance to the next band is the least at one k-point, among the states within 0.1 eV of the edge.", "A density-of-states mass gives the effective density of states at 300 K, and can lie under the conductivity mass where a band isn't parabolic.", "Spin–orbit coupling on its heavy atoms can change the masses markedly.", "Values are capped at 50 mₑ. A heavier mass is only rough, and the interpolation's noise can make it far too light.", "Coordinates of k are in the reciprocal axes of the conventional cell.", "The remaining notes are on the crystal's structure and ground state.", "In our tests on compounds of Rh, Ir, Pd, Pt or Au with oxygen or a halogen, the gap in r²SCAN was typically 30 to 50% narrower than HSE06's, which may itself be too wide."], "caution": "Some of these results are doubtful; see the notes after them.", "values": {"electron_mass_mₑ": 11, "electron_masses_by_direction_mₑ": {"in the ab plane": 9.8, "along c": 15}, "electron_density_of_states_mass_mₑ": 5.6, "effective_density_of_conduction_states_at_300_K_per_cm3": 3.3e+20, "conduction_bottom_at": "zone-boundary point k = (0, 0, 1.5)", "distance_to_the_next_conduction_band_eV": 1.26, "hole_mass_mₑ": 28, "hole_masses_by_direction_mₑ": {"in the ab plane": 19, "along c": "over 50"}, "hole_density_of_states_mass_mₑ": 24, "effective_density_of_valence_states_at_300_K_per_cm3": 3e+21, "valence_top_at": "zone-boundary point k = (0.5, 0, 0.5)", "distance_to_the_next_valence_band_eV": 0.38}, "structure": {"cell": {"a": 5.223, "c": 32.563}, "sites": [["Tl", "3a", 0, 0, 0], ["Tl", "3b", 0, 0, 0.5], ["Pt", "6c", 0, 0, 0.2388], ["F", "18f", 0.0157, 0.3606, 0.4635], ["F", "18f", 0.0076, 0.3002, 0.2726]], "relaxed_in": "r²SCAN", "starting_structure": "a guess, made by putting other elements into another crystal's structure, and relaxing or resizing it with learned potentials"}, "ground_state": {"method": "r²SCAN", "program": "dft", "energy_above_hull_meV_per_atom": 9, "magnetic_order": "none"}, "notes_on_the_results": {"notes": ["Holes, whose edge lies at the zone-boundary point k = (0.5, 0, 0.5): 18.7 mₑ in the ab plane and 600 along c, with a harmonic mean of 27.6. Their density-of-states mass, with all bands and valleys, is 24.3 mₑ. At the edge's own wavevector, the next band lies 0.49 eV lower. Among the states within 0.1 eV of the edge, that vertical distance falls to about 0.38 eV.", "HSE06 puts the valence top at zone-boundary point k = (0, 0.5, 1), so the holes' masses may differ from these."], "on_the_method": {"known_error": "We have no test on bands as narrow as its electrons' and holes', whose masses depend strongly on the functional, and whose real carriers often hop as small polarons."}}, "run_times": {"this_property": ["r²SCAN single point with band energies, 4 runs (16 atoms, 49 k-points): from 7 s (bands at 46 k-points) to 28 s (bands at 320 k-points) on 16 vCPUs, summing to 67 s.", "r²SCAN single point with band energies (16 atoms, 49 k-points, bands at 1 k-point): 8 s on 4 vCPUs (Intel Xeon).", "BoltzTraP2, band interpolation and Boltzmann transport (16 atoms, 4 bands, 59 irreducible k-points): 4 s on 4 vCPUs (AMD EPYC).", "Together these used 19 vCPU-minutes."]}}